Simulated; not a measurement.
{"material": "Pnma Sb₂Se₃(100) on C2/m BiSe₂(100)", "family": "junctions of semiconductors and insulators", "design": {"substrate": "BiSe2", "film": "Sb2Se3", "fit": 1}, "method": "One abrupt interface between two stoichiometric slabs in vacuum, at 0 K, with the film strained to the substrate. Indices are on the axes of each space group's standard setting. Each crystal was relaxed beforehand in r²SCAN+rVV10 in VASP. The learned potential PET-MAD ranked its faces and endings, and with D3 chose the arrangement, and but for magnetic metals and some other magnets set the film's thinning and inner displacements and each slab's far face, which DFT holds as they are. r²SCAN+rVV10 in our DFT code (PAW, 480 eV, dipole correction) relaxed up to 6 Å on each side of the interface, and the same atoms of each slab alone, for up to three pairs of endings. The values are those of the pair with the highest work of separation less the cost of its two cuts, which is the potential's less what the bare slabs gain in DFT. Band edges are those of the unstrained bulk crystals in HSE06, plus any spin–orbit shift, lined up by the atoms' potentials in each slab's middle, and followed to the interface along any field there. The spin–orbit shifts of BiSe₂ are HSE06's own, on that build. They're how far the whole zone's edges move, against the mean potential, when the coupling is turned on. The spin–orbit shifts of Sb₂Se₃ are from r²SCAN in VASP.", "check_against_measurements": {"summary": "The valence offsets were compared with published measurements on 103 pairs, whatever face was measured, and the conduction offsets on 40, many of them derived from measured gaps. They were 0.91 and 0.93 eV off (root mean square). Half of the valence offsets were within 0.38 eV, but 19 missed by over 1 eV, and the worst by 3.9 eV. Sorted afterwards, those with a face that is said to be made neutral by a partly filled plane, or with a warning of a field, did no better than predicting no change, and those with a gap of over 6 eV were about 1.2 eV off. The work and the dipole are unchecked. About a fifth of the library was added after this comparison: most of its magnets, ordered alloys and semimetals, every crystal of over 24 atoms, and those with Pr, Nd or a noble gas.", "properties": {"valence offset": {"bar": "missed, with a mean error in a change of 0.92 eV, against a bar of 0.35 and 1.76 for predicting no change", "least_change_taken_as_resolved": "0.95 eV"}, "conduction offset": {"bar": "missed, with a mean error in a change of 0.70 eV, against a bar of 0.35 and 1.42 for predicting no change", "least_change_taken_as_resolved": "0.95 eV"}}}, "known_limit": "Our DFT code often warns that a k-mesh, which is shifted off Γ, lacks the crystal's symmetry. For 107 bulk crystals with that warning, the HSE06 gaps were within 0.1 eV of VASP's. Its effect on the slabs is untested.", "warnings": ["Nothing tests how far the two crystals would react in time, or whether this interface could be grown. Other faces, endings or oxygen contents can give very different values."], "caution": "Some of these results are doubtful; see the notes after them.", "substrate": {"formula": "BiSe2", "space_group": "C2/m", "lattice_lengths_A": [16.756, 4.162, 12.138], "face": "(100)", "cells_in_the_ending": 1, "outer_planes_before_relaxing": "BiSe, Se at 0.7 Å, Bi at 1.3 Å, Se at 1.7 Å", "on_the_relaxed_bare_face": "each element's outermost atom lies at a depth of 0.0 Å for Bi and 0.0 Å for Se", "hse06_gap_eV": 0.7, "r2scan_rvv10_gap_without_spin_orbit_coupling_eV": 1.05, "spin_orbit_coupling_included": true, "bare_ionisation_energy_eV": 5.55, "bare_electron_affinity_eV": 4.84}, "film": {"formula": "Sb2Se3", "space_group": "Pnma", "lattice_lengths_A": [11.993, 3.991, 11.636], "face": "(100)", "cells_in_the_ending": 1, "outer_planes_before_relaxing": "Se, SbSe at 0.9 Å, SbSe at 2.0 Å, SbSe at 3.0 Å", "on_the_relaxed_bare_face": "each element's outermost atom lies at a depth of 0.0 Å for Se and 0.8 Å for Sb", "note": "The lattice lengths are the unstrained crystal's, and the bare levels the strained film's.", "hse06_gap_eV": 1.34, "r2scan_rvv10_gap_without_spin_orbit_coupling_eV": 1.12, "spin_orbit_coupling_included": true, "bare_ionisation_energy_eV": 5.56, "bare_electron_affinity_eV": 4.21}, "fit": "1 cell of Sb₂Se₃(100) on 1 of BiSe₂(100), with [010] along [010], in 50.5 Å² and 88 atoms; the film is strained by +4.3% and +4.3% in the plane and −3.3% along its normal", "values": {"valence_offset_eV": -0.55, "conduction_offset_eV": 0.09, "work_of_separation_J_per_m2": 0.45, "shortest_distance_across_A": 2.9, "interface_dipole_eV": -0.54, "alignment": "between types I and II, as the two conduction edges are nearly level"}, "standard_errors": {}, "definitions": {"valence_offset_eV": "The film's valence edge less the substrate's.", "conduction_offset_eV": "The film's conduction edge less the substrate's.", "work_of_separation_J_per_m2": "The energy to part the interface into two relaxed slabs, with the film still strained.", "shortest_distance_across_A": "The shortest distance between an atom of the substrate and one of the film.", "interface_dipole_eV": "How far joining raises the film's levels against the substrate's, from where a common vacuum level puts them."}, "search": ["the learned potential PET-MAD, with D3's dispersion, relaxed 32 placings, and has a work of separation of 0.46 J/m² for this one", "BiSe₂ ends, before relaxing and in one cell of its face, in BiSe, Se at 0.7 Å, Bi at 1.3 Å, Se at 1.7 Å", "Sb₂Se₃ ends, before relaxing and in one cell of its face, in Se, SbSe at 0.9 Å, SbSe at 2.0 Å, SbSe at 3.0 Å"], "other_endings": [], "bonding": "shortest distance across 2.90 Å (Sb–Se, the film's atom first); contacts within 1.17 times their covalent radii and 0.7 Å of both atoms' shortest: Sb–Se 2.0 per nm² at 2.90 Å", "structure": {"cell_A": [[4.162, 0.0, 0.0], [0.0, 12.138, 0.0], [0.0, 0.0, 64.0]], "symbols": "Se Bi Se Bi Se Se Se Se Bi Se Bi Se Se Bi Se Bi Se Se Se Se Bi Se Bi Se Se Bi Se Bi Se Se Se Se Bi Se Bi Se Se Bi Se Bi Se Se Se Se Bi Se Bi Se Se Sb Se Se Sb Sb Se Se Sb Se Se Sb Se Se Sb Sb Se Se Sb Se Se Sb Se Se Sb Sb Se Se Sb Se Se Sb Se Se Sb Sb Se Se Sb Se", "substrate_atoms": 48, "positions_from_the_learned_potential_A": [[0.02, 0.5, 6.98], [1.55, 4.27, 7.71], [2.45, 6.6, 8.19], [2.11, 12.07, 8.77], [0.02, 9.94, 8.94], [3.59, 4.07, 9.59], [0.01, 1.92, 10.58], [0.01, 8.91, 11.09], [2.1, 6.9, 11.47], [2.04, 11.71, 12.17], [2.08, 2.25, 12.71], [0.0, 5.17, 12.86], [2.08, 8.13, 13.94], [4.16, 11.06, 14.09], [0.0, 1.59, 14.66], [0.0, 6.49, 15.25], [2.08, 4.43, 15.59], [2.08, 11.27, 16.24], [2.08, 9.09, 17.21], [2.08, 3.79, 17.86], [0.0, 1.73, 18.2], [4.16, 6.63, 18.79], [0.0, 9.29, 19.36], [2.08, 0.08, 19.51], [0.0, 3.04, 20.59], [2.08, 5.97, 20.74], [2.08, 8.64, 21.32], [2.08, 1.4, 21.9], [4.16, 11.47, 22.24], [0.0, 6.18, 22.9], [4.16, 4.0, 23.86], [0.0, 10.84, 24.52], [2.08, 8.78, 24.86], [2.08, 1.54, 25.45], [2.08, 4.2, 26.02], [0.0, 7.13, 26.17], [2.08, 10.09, 27.25], [4.16, 0.88, 27.4], [4.12, 3.54, 27.96], [0.04, 8.43, 28.61], [2.1, 6.37, 28.91], [2.04, 1.05, 29.61], [1.15, 11.13, 30.44], [2.16, 5.3, 31.05], [0.16, 3.22, 31.17], [0.22, 8.34, 31.95], [2.28, 9.98, 32.72], [2.2, 3.0, 33.11], [2.61, 5.48, 57.02], [0.53, 7.2, 56.25], [0.53, 2.42, 56.24], [2.61, 9.26, 55.25], [2.61, 3.63, 55.07], [0.53, 11.61, 54.23], [0.54, 6.31, 53.85], [2.61, 0.88, 53.19], [2.59, 8.2, 52.91], [0.53, 10.01, 52.14], [2.61, 3.94, 51.21], [0.52, 2.15, 50.47], [0.53, 6.96, 50.23], [2.61, 0.21, 49.47], [2.61, 5.62, 49.16], [0.53, 9.91, 48.4], [0.53, 3.16, 48.09], [2.61, 8.55, 47.34], [2.61, 1.24, 47.1], [0.53, 11.59, 46.34], [2.61, 5.51, 45.41], [0.54, 7.31, 44.67], [0.53, 2.49, 44.43], [2.61, 9.24, 43.67], [2.61, 3.83, 43.35], [0.54, 11.68, 42.6], [0.53, 6.29, 42.29], [2.62, 0.9, 41.54], [2.61, 8.22, 41.3], [0.53, 10.01, 40.54], [2.32, 3.87, 39.55], [0.03, 1.97, 38.84], [0.29, 6.96, 38.5], [2.33, 0.11, 37.9], [2.37, 5.54, 37.53], [0.23, 9.86, 36.64], [0.23, 3.07, 36.45], [2.34, 8.54, 35.51], [2.28, 1.33, 35.5], [0.24, 11.63, 34.64]], "relaxed_positions_A": [[0.02, 0.5, 6.98], [1.55, 4.27, 7.71], [2.45, 6.6, 8.19], [2.11, 12.07, 8.77], [0.02, 9.94, 8.94], [3.59, 4.07, 9.59], [0.01, 1.92, 10.58], [0.01, 8.91, 11.09], [2.1, 6.9, 11.47], [2.04, 11.71, 12.17], [2.08, 2.25, 12.71], [0.0, 5.17, 12.86], [2.08, 8.13, 13.94], [4.16, 11.06, 14.09], [0.0, 1.59, 14.66], [0.0, 6.49, 15.25], [2.08, 4.43, 15.59], [2.08, 11.27, 16.24], [2.08, 9.09, 17.21], [2.08, 3.79, 17.86], [0.0, 1.73, 18.2], [4.16, 6.63, 18.79], [0.0, 9.29, 19.36], [2.08, 0.08, 19.51], [0.0, 3.04, 20.59], [2.08, 5.97, 20.74], [2.08, 8.64, 21.32], [2.08, 1.4, 21.9], [4.16, 11.47, 22.24], [0.0, 6.18, 22.9], [4.16, 4.0, 23.86], [0.0, 10.84, 24.52], [2.08, 8.78, 24.86], [2.08, 1.54, 25.45], [2.08, 4.2, 26.02], [0.0, 7.13, 26.17], [2.08, 10.09, 27.25], [4.16, 0.88, 27.4], [4.12, 3.55, 27.96], [0.06, 8.43, 28.59], [2.1, 6.37, 28.89], [2.0, 1.06, 29.63], [1.05, 11.17, 30.46], [2.19, 5.34, 31.04], [0.24, 3.25, 31.2], [0.25, 8.3, 31.98], [2.31, 9.98, 32.67], [2.24, 3.03, 33.15], [2.55, 5.46, 57.0], [0.47, 7.18, 56.23], [0.46, 2.4, 56.22], [2.55, 9.23, 55.23], [2.54, 3.6, 55.05], [0.46, 11.59, 54.21], [0.47, 6.28, 53.83], [2.55, 0.85, 53.17], [2.53, 8.17, 52.89], [0.46, 9.98, 52.12], [2.55, 3.92, 51.19], [0.46, 2.12, 50.45], [0.47, 6.94, 50.21], [2.54, 0.19, 49.45], [2.55, 5.59, 49.14], [0.46, 9.89, 48.38], [0.46, 3.14, 48.08], [2.54, 8.53, 47.32], [2.54, 1.21, 47.08], [0.47, 11.56, 46.32], [2.55, 5.48, 45.39], [0.47, 7.28, 44.65], [0.47, 2.47, 44.41], [2.55, 9.22, 43.65], [2.55, 3.8, 43.33], [0.47, 11.65, 42.58], [0.47, 6.26, 42.27], [2.55, 0.87, 41.52], [2.54, 8.19, 41.28], [0.46, 9.98, 40.52], [2.34, 3.9, 39.58], [0.03, 1.97, 38.85], [0.31, 6.96, 38.49], [2.34, 0.12, 37.93], [2.39, 5.52, 37.54], [0.24, 9.94, 36.6], [0.25, 3.09, 36.48], [2.34, 8.57, 35.51], [2.28, 1.35, 35.51], [0.27, 11.67, 34.59]], "largest_force_eV_per_A": 0.041}, "notes_on_the_results": {"warnings": ["The joined cell has rearranged, moving an atom of Bi in BiSe₂ by 2.2 Å, and another search could end elsewhere.", "Alone, the slab of BiSe₂ has rearranged, moving an atom of Bi by 2.1 Å. Its bare levels are that slab's, and the work is measured against it.", "The comparison with measurements had no search of the whole zone, and took every spin–orbit shift from r²SCAN, so it doesn't test how the edges of BiSe₂ are found here."]}, "run_times": ["structure search with the learned potential PET-MAD and D3 (88 atoms): 141 s on 16 vCPUs (Intel Xeon).", "r²SCAN+rVV10 potentials and edges of a bulk crystal in our DFT code, 2 runs (12 to 20 atoms): 14 to 27 s each on 16 vCPUs (AMD EPYC).", "HSE06 band edges of a bulk crystal in our DFT code, 2 runs (12 to 20 atoms): 15 to 43 s each on 16 vCPUs (AMD EPYC).", "r²SCAN+rVV10 relaxation of a slab in our DFT code, 3 runs (40 to 88 atoms): 59 to 226 s each on 16 vCPUs (AMD EPYC).", "r²SCAN+rVV10 single point of a slab in our DFT code, 3 runs (40 to 88 atoms): 25 to 139 s each on 16 vCPUs (AMD EPYC, Intel Xeon).", "HSE06 band edges of BiSe₂, at listed points and over the zone, in our DFT code (12 atoms): 23 s on 16 vCPUs (AMD EPYC).", "HSE06 band edges of BiSe₂ over the zone, without and with spin–orbit coupling, each started from r²SCAN, in our DFT code (12 atoms): 514 s on 16 vCPUs (Intel Xeon).", "HSE06 band edges of Sb₂Se₃, at listed points and over the zone, in our DFT code (20 atoms): 54 s on 16 vCPUs (Intel Xeon)."]}